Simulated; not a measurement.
{"material": "P4/nmm LaOF(100) on Pnma SrY₂O₄(001)", "family": "junctions of semiconductors and insulators", "design": {"substrate": "SrY2O4", "film": "LaOF", "fit": 1}, "method": "One abrupt interface between two stoichiometric slabs in vacuum, at 0 K, with the film strained to the substrate. Indices are on the axes of each space group's standard setting. Each crystal was relaxed beforehand in r²SCAN+rVV10 in VASP. The learned potential PET-MAD ranked its faces and endings, and with D3 chose the arrangement, and but for magnetic metals and some other magnets set the film's thinning and inner displacements and each slab's far face, which DFT holds as they are. r²SCAN+rVV10 in our DFT code (PAW, 480 eV, dipole correction) relaxed up to 6 Å on each side of the interface, and the same atoms of each slab alone, for up to three pairs of endings. The values are those of the pair with the highest work of separation less the cost of its two cuts, which is the potential's less what the bare slabs gain in DFT. Band edges are those of the unstrained bulk crystals in HSE06, plus any spin–orbit shift from r²SCAN in VASP, lined up by the atoms' potentials in each slab's middle, and followed to the interface along any field there.", "check_against_measurements": {"summary": "The valence offsets were compared with published measurements on 103 pairs, whatever face was measured, and the conduction offsets on 40, many of them derived from measured gaps. They were 0.91 and 0.93 eV off (root mean square). Half of the valence offsets were within 0.38 eV, but 19 missed by over 1 eV, and the worst by 3.9 eV. Sorted afterwards, those with a face that is said to be made neutral by a partly filled plane, or with a warning of a field, did no better than predicting no change, and those with a gap of over 6 eV were about 1.2 eV off. The work and the dipole are unchecked. About a fifth of the library was added after this comparison: most of its magnets, ordered alloys and semimetals, every crystal of over 24 atoms, and those with Pr, Nd or a noble gas.", "properties": {"valence offset": {"bar": "missed, with a mean error in a change of 0.92 eV, against a bar of 0.35 and 1.76 for predicting no change", "least_change_taken_as_resolved": "0.95 eV"}, "conduction offset": {"bar": "missed, with a mean error in a change of 0.70 eV, against a bar of 0.35 and 1.42 for predicting no change", "least_change_taken_as_resolved": "0.95 eV"}}}, "warnings": ["Only those faces of SrY₂O₄ that have small cells were tried, so it may have one of lower energy.", "Nothing tests how far the two crystals would react in time, or whether this interface could be grown. Other faces, endings or oxygen contents can give very different values."], "caution": "Some of these results are doubtful; see the notes after them.", "substrate": {"formula": "SrY2O4", "space_group": "Pnma", "lattice_lengths_A": [10.03, 3.404, 11.889], "face": "(001)", "cells_in_the_ending": 1, "outer_planes_before_relaxing": "O, O at 0.5 Å, Sr at 0.8 Å, Y₂ at 1.3 Å", "on_the_relaxed_bare_face": "each element's outermost atom lies at a depth of 0.0 Å for O, 0.8 Å for Sr and 0.9 Å for Y", "hse06_gap_eV": 5.3, "r2scan_rvv10_gap_without_spin_orbit_coupling_eV": 4.25, "spin_orbit_coupling_included": true, "bare_ionisation_energy_eV": 6.36, "bare_electron_affinity_eV": 1.06}, "film": {"formula": "LaOF", "space_group": "P4/nmm", "lattice_lengths_A": [4.059, 4.059, 5.797], "face": "(100)", "cells_in_the_ending": 1, "outer_planes_before_relaxing": "LaOF, LaOF at 2.0 Å", "on_the_relaxed_bare_face": "each element's outermost atom lies at a depth of 0.0 Å for O, 0.1 Å for F and 0.1 Å for La", "note": "The lattice lengths are the unstrained crystal's, and the bare levels the strained film's.", "hse06_gap_eV": 6.39, "r2scan_rvv10_gap_without_spin_orbit_coupling_eV": 5.02, "spin_orbit_coupling_included": true, "bare_ionisation_energy_eV": 5.74, "bare_electron_affinity_eV": -0.66}, "fit": "3 cells of LaOF(100) on 2 of SrY₂O₄(001), with [011] along [010], in 68.3 Å² and 193 atoms; the film is strained by +0.6% and −3.9% in the plane and +1.6% along its normal", "values": {"valence_offset_eV": -0.55, "conduction_offset_eV": 0.55, "work_of_separation_J_per_m2": 1.14, "shortest_distance_across_A": 2.26, "interface_dipole_eV": -1.17, "alignment": "straddling (type I), with the lower conduction edge in SrY₂O₄ and the higher valence edge in SrY₂O₄"}, "standard_errors": {}, "definitions": {"valence_offset_eV": "The film's valence edge less the substrate's.", "conduction_offset_eV": "The film's conduction edge less the substrate's.", "work_of_separation_J_per_m2": "The energy to part the interface into two relaxed slabs, with the film still strained.", "shortest_distance_across_A": "The shortest distance between an atom of the substrate and one of the film.", "interface_dipole_eV": "How far joining raises the film's levels against the substrate's, from where a common vacuum level puts them."}, "search": ["the learned potential PET-MAD, with D3's dispersion, relaxed 32 placings, and has a work of separation of 1.23 J/m² for this one", "SrY₂O₄ ends, before relaxing and in one cell of its face, in O, O at 0.5 Å, Sr at 0.8 Å, Y₂ at 1.3 Å", "LaOF ends, before relaxing and in one cell of its face, in LaOF, LaOF at 2.0 Å"], "other_endings": [], "bonding": "shortest distance across 2.26 Å (F–Y, the film's atom first); contacts within 1.17 times their covalent radii and 0.7 Å of both atoms' shortest: F–Y 1.5 per nm² at 2.26 Å, La–O 5.9 per nm² at 2.28–3.16 Å, F–Sr 4.4 per nm² at 2.37–2.87 Å, O–Y 1.5 per nm² at 2.47 Å, O–Sr 2.9 per nm² at 2.82–3.04 Å", "structure": {"cell_A": [[6.808, 0.0, 0.0], [0.0, 10.03, 0.0], [0.0, 0.0, 56.0]], "symbols": "O O Sr Y Y O O O O Y Y Sr O O O O Sr Y Y O O O O Y Y Sr O O O O Sr Y Y O O O O Y Y Sr O O O O Sr Y Y O O O O Y Y Sr O O O O Sr Y Y O O O O Y Y Sr O O O O Sr Y Y O O O O Y Y Sr O O O O Sr Y Y O O O O Y Y Sr O O O O Sr Y Y O O O O Y Y Sr O O La O F La O F La O F La O F La O F La O F La O F La O F La O F La O F La O F La O F La O F La O F La O F La O F La O F La O F La O F La O F La O F La O F La O F La O F La O F La O F La O F", "substrate_atoms": 112, "positions_from_the_learned_potential_A": [[0.85, 9.71, 7.54], [2.55, 2.81, 8.12], [0.85, 7.52, 8.29], [0.85, 3.99, 8.68], [2.55, 0.62, 8.47], [2.55, 5.67, 8.77], [2.55, 8.54, 9.79], [0.85, 1.19, 10.16], [0.85, 4.26, 10.82], [0.85, 9.24, 11.23], [2.55, 5.8, 11.22], [2.55, 2.4, 11.61], [0.85, 7.08, 12.02], [2.55, 9.88, 12.46], [2.55, 4.87, 13.26], [0.85, 2.12, 13.75], [2.55, 7.5, 14.05], [2.55, 0.78, 14.51], [0.85, 4.24, 14.52], [0.85, 9.28, 14.91], [0.85, 6.28, 15.6], [2.55, 3.75, 16.07], [2.55, 0.75, 16.76], [2.55, 5.79, 17.15], [0.85, 9.25, 17.16], [0.85, 2.53, 17.62], [2.55, 7.91, 17.92], [0.85, 5.16, 18.41], [0.85, 0.15, 19.21], [2.55, 2.89, 19.69], [0.85, 7.55, 20.0], [0.85, 4.24, 20.45], [2.55, 0.77, 20.46], [2.55, 5.77, 20.86], [2.55, 8.76, 21.55], [0.85, 1.27, 22.01], [0.85, 4.26, 22.7], [0.85, 9.26, 23.09], [2.55, 5.79, 23.11], [2.55, 2.48, 23.56], [0.85, 7.14, 23.87], [2.55, 9.88, 24.35], [2.54, 4.84, 25.11], [0.84, 2.1, 25.64], [2.56, 7.51, 25.94], [2.57, 0.79, 26.39], [0.84, 4.23, 26.37], [0.83, 9.29, 26.81], [0.84, 6.29, 27.43], [2.6, 3.68, 27.88], [2.55, 0.73, 28.61], [2.54, 5.75, 28.92], [0.87, 9.07, 29.01], [0.94, 2.42, 29.34], [2.62, 7.85, 29.59], [0.84, 4.83, 29.99], [4.26, 9.71, 7.54], [5.96, 2.81, 8.12], [4.25, 7.52, 8.29], [4.26, 3.99, 8.68], [5.96, 0.62, 8.47], [5.95, 5.67, 8.77], [5.96, 8.54, 9.79], [4.25, 1.19, 10.16], [4.25, 4.26, 10.82], [4.26, 9.24, 11.23], [5.96, 5.8, 11.22], [5.96, 2.4, 11.61], [4.25, 7.08, 12.02], [5.96, 9.88, 12.46], [5.96, 4.87, 13.26], [4.25, 2.12, 13.75], [5.96, 7.5, 14.05], [5.96, 0.78, 14.51], [4.25, 4.24, 14.52], [4.25, 9.28, 14.91], [4.25, 6.28, 15.6], [5.96, 3.75, 16.07], [5.96, 0.75, 16.76], [5.96, 5.79, 17.15], [4.25, 9.25, 17.16], [4.25, 2.53, 17.62], [5.96, 7.91, 17.92], [4.25, 5.16, 18.41], [4.25, 0.15, 19.21], [5.96, 2.89, 19.69], [4.25, 7.55, 20.0], [4.25, 4.24, 20.45], [5.96, 0.77, 20.46], [5.96, 5.77, 20.86], [5.96, 8.76, 21.55], [4.25, 1.27, 22.01], [4.25, 4.26, 22.7], [4.25, 9.26, 23.09], [5.96, 5.79, 23.11], [5.96, 2.48, 23.56], [4.25, 7.14, 23.87], [5.96, 9.88, 24.35], [5.97, 4.84, 25.1], [4.27, 2.08, 25.57], [5.94, 7.5, 25.97], [5.95, 0.77, 26.42], [4.26, 4.2, 26.35], [4.28, 9.3, 26.81], [4.25, 6.2, 27.41], [5.93, 3.7, 27.89], [5.95, 0.77, 28.86], [5.92, 5.78, 29.02], [4.22, 9.32, 29.08], [4.36, 2.75, 29.64], [5.89, 7.92, 29.5], [4.18, 5.26, 30.36], [1.43, 4.02, 48.38], [6.16, 3.01, 48.46], [1.58, 1.44, 48.36], [2.84, 0.43, 46.48], [0.47, 4.72, 46.43], [2.68, 3.06, 46.41], [1.41, 4.04, 44.33], [6.07, 3.08, 44.36], [1.58, 1.43, 44.35], [2.82, 0.44, 42.29], [0.43, 4.75, 42.29], [2.66, 3.06, 42.29], [1.41, 4.05, 40.23], [6.07, 3.08, 40.23], [1.57, 1.43, 40.23], [2.82, 0.44, 38.16], [0.43, 4.75, 38.16], [2.66, 3.06, 38.17], [1.4, 4.03, 36.13], [6.04, 3.05, 36.08], [1.59, 1.44, 36.07], [2.84, 0.43, 33.98], [0.32, 4.75, 34.15], [2.64, 3.08, 34.05], [1.33, 4.18, 32.12], [6.12, 2.85, 31.82], [1.14, 0.13, 30.97], [3.7, 7.37, 48.38], [1.62, 6.35, 48.46], [3.85, 4.79, 48.36], [5.11, 3.77, 46.48], [2.73, 8.07, 46.43], [4.95, 6.4, 46.41], [3.68, 7.38, 44.33], [1.53, 6.42, 44.36], [3.85, 4.77, 44.35], [5.09, 3.78, 42.29], [2.7, 8.1, 42.29], [4.93, 6.4, 42.29], [3.68, 7.4, 40.23], [1.53, 6.43, 40.23], [3.84, 4.77, 40.23], [5.09, 3.78, 38.16], [2.7, 8.1, 38.16], [4.93, 6.4, 38.17], [3.7, 7.39, 36.07], [1.58, 6.42, 36.11], [3.84, 4.73, 36.09], [5.08, 3.72, 34.03], [2.81, 8.22, 34.0], [4.8, 6.24, 33.95], [3.76, 7.37, 31.85], [1.82, 6.34, 32.32], [2.65, 2.43, 31.25], [5.97, 0.68, 48.38], [3.89, 9.7, 48.46], [6.12, 8.13, 48.36], [0.57, 7.12, 46.48], [5.0, 1.38, 46.43], [0.41, 9.75, 46.41], [5.95, 0.7, 44.33], [3.8, 9.76, 44.36], [6.11, 8.11, 44.35], [0.55, 7.13, 42.29], [4.97, 1.41, 42.29], [0.39, 9.75, 42.29], [5.95, 0.71, 40.23], [3.8, 9.77, 40.23], [6.11, 8.12, 40.23], [0.55, 7.13, 38.16], [4.97, 1.41, 38.16], [0.39, 9.75, 38.17], [5.94, 0.69, 36.15], [3.79, 9.79, 36.08], [6.11, 8.11, 36.1], [0.62, 7.15, 34.06], [4.95, 1.35, 34.06], [0.46, 9.81, 34.13], [5.97, 0.53, 32.11], [4.02, 9.74, 31.48], [6.05, 8.11, 32.41]], "relaxed_positions_A": [[0.85, 9.71, 7.54], [2.55, 2.81, 8.12], [0.85, 7.52, 8.29], [0.85, 3.99, 8.68], [2.55, 0.62, 8.47], [2.55, 5.67, 8.77], [2.55, 8.54, 9.79], [0.85, 1.19, 10.16], [0.85, 4.26, 10.82], [0.85, 9.24, 11.23], [2.55, 5.8, 11.22], [2.55, 2.4, 11.61], [0.85, 7.08, 12.02], [2.55, 9.88, 12.46], [2.55, 4.87, 13.26], [0.85, 2.12, 13.75], [2.55, 7.5, 14.05], [2.55, 0.78, 14.51], [0.85, 4.24, 14.52], [0.85, 9.28, 14.91], [0.85, 6.28, 15.6], [2.55, 3.75, 16.07], [2.55, 0.75, 16.76], [2.55, 5.79, 17.15], [0.85, 9.25, 17.16], [0.85, 2.53, 17.62], [2.55, 7.91, 17.92], [0.85, 5.16, 18.41], [0.85, 0.15, 19.21], [2.55, 2.89, 19.69], [0.85, 7.55, 20.0], [0.85, 4.24, 20.45], [2.55, 0.77, 20.46], [2.55, 5.77, 20.86], [2.55, 8.76, 21.55], [0.85, 1.27, 22.01], [0.85, 4.26, 22.7], [0.85, 9.26, 23.09], [2.55, 5.79, 23.11], [2.55, 2.48, 23.56], [0.85, 7.14, 23.87], [2.55, 9.88, 24.35], [2.54, 4.84, 25.12], [0.84, 2.11, 25.66], [2.56, 7.51, 25.93], [2.56, 0.79, 26.39], [0.84, 4.24, 26.37], [0.82, 9.29, 26.82], [0.83, 6.3, 27.44], [2.61, 3.69, 27.88], [2.55, 0.72, 28.61], [2.54, 5.75, 28.92], [0.86, 9.06, 29.03], [0.94, 2.43, 29.32], [2.62, 7.86, 29.58], [0.84, 4.82, 29.98], [4.26, 9.71, 7.54], [5.96, 2.81, 8.12], [4.25, 7.52, 8.29], [4.26, 3.99, 8.68], [5.96, 0.62, 8.47], [5.95, 5.67, 8.77], [5.96, 8.54, 9.79], [4.25, 1.19, 10.16], [4.25, 4.26, 10.82], [4.26, 9.24, 11.23], [5.96, 5.8, 11.22], [5.96, 2.4, 11.61], [4.25, 7.08, 12.02], [5.96, 9.88, 12.46], [5.96, 4.87, 13.26], [4.25, 2.12, 13.75], [5.96, 7.5, 14.05], [5.96, 0.78, 14.51], [4.25, 4.24, 14.52], [4.25, 9.28, 14.91], [4.25, 6.28, 15.6], [5.96, 3.75, 16.07], [5.96, 0.75, 16.76], [5.96, 5.79, 17.15], [4.25, 9.25, 17.16], [4.25, 2.53, 17.62], [5.96, 7.91, 17.92], [4.25, 5.16, 18.41], [4.25, 0.15, 19.21], [5.96, 2.89, 19.69], [4.25, 7.55, 20.0], [4.25, 4.24, 20.45], [5.96, 0.77, 20.46], [5.96, 5.77, 20.86], [5.96, 8.76, 21.55], [4.25, 1.27, 22.01], [4.25, 4.26, 22.7], [4.25, 9.26, 23.09], [5.96, 5.79, 23.11], [5.96, 2.48, 23.56], [4.25, 7.14, 23.87], [5.96, 9.88, 24.35], [5.97, 4.84, 25.11], [4.27, 2.08, 25.58], [5.94, 7.5, 25.96], [5.95, 0.77, 26.41], [4.26, 4.2, 26.36], [4.28, 9.3, 26.83], [4.25, 6.2, 27.41], [5.92, 3.7, 27.89], [5.95, 0.76, 28.9], [5.92, 5.79, 29.02], [4.21, 9.33, 29.08], [4.36, 2.75, 29.64], [5.87, 7.92, 29.54], [4.17, 5.26, 30.36], [1.45, 4.02, 48.37], [6.17, 3.0, 48.45], [1.59, 1.44, 48.35], [2.85, 0.43, 46.47], [0.48, 4.72, 46.42], [2.69, 3.06, 46.39], [1.42, 4.03, 44.31], [6.08, 3.07, 44.35], [1.59, 1.42, 44.34], [2.83, 0.43, 42.28], [0.45, 4.75, 42.28], [2.68, 3.06, 42.28], [1.42, 4.05, 40.22], [6.08, 3.08, 40.22], [1.58, 1.43, 40.21], [2.83, 0.43, 38.15], [0.45, 4.75, 38.15], [2.68, 3.06, 38.15], [1.42, 4.03, 36.11], [6.06, 3.04, 36.08], [1.61, 1.44, 36.06], [2.86, 0.43, 33.95], [0.33, 4.76, 34.14], [2.65, 3.07, 34.04], [1.34, 4.18, 32.11], [6.12, 2.87, 31.84], [1.16, 0.1, 30.99], [3.72, 7.36, 48.37], [1.63, 6.35, 48.45], [3.86, 4.78, 48.35], [5.12, 3.77, 46.47], [2.75, 8.06, 46.42], [4.96, 6.4, 46.39], [3.69, 7.38, 44.31], [1.54, 6.42, 44.35], [3.86, 4.77, 44.34], [5.1, 3.78, 42.28], [2.71, 8.09, 42.28], [4.94, 6.4, 42.28], [3.69, 7.39, 40.22], [1.54, 6.42, 40.22], [3.85, 4.77, 40.21], [5.1, 3.78, 38.15], [2.71, 8.09, 38.15], [4.94, 6.4, 38.15], [3.72, 7.39, 36.06], [1.6, 6.42, 36.12], [3.86, 4.73, 36.09], [5.09, 3.71, 34.02], [2.82, 8.22, 34.0], [4.79, 6.21, 33.94], [3.77, 7.36, 31.83], [1.82, 6.34, 32.31], [2.65, 2.42, 31.26], [5.99, 0.68, 48.37], [3.9, 9.69, 48.45], [6.13, 8.12, 48.35], [0.58, 7.11, 46.47], [5.02, 1.37, 46.42], [0.42, 9.74, 46.39], [5.96, 0.69, 44.31], [3.81, 9.76, 44.35], [6.13, 8.11, 44.34], [0.57, 7.12, 42.28], [4.98, 1.41, 42.28], [0.41, 9.74, 42.28], [5.96, 0.7, 40.22], [3.81, 9.77, 40.22], [6.12, 8.11, 40.21], [0.57, 7.12, 38.15], [4.98, 1.41, 38.15], [0.41, 9.74, 38.15], [5.97, 0.68, 36.12], [3.8, 9.78, 36.08], [6.13, 8.11, 36.11], [0.63, 7.15, 34.06], [4.96, 1.34, 34.05], [0.48, 9.83, 34.11], [5.98, 0.53, 32.09], [4.01, 9.75, 31.5], [6.01, 8.13, 32.47]], "largest_force_eV_per_A": 0.035}, "notes_on_the_results": {"warnings": ["The joined cell has rearranged, moving an atom of F in LaOF by 2.7 Å, and another search could end elsewhere.", "The crystals have begun to react or mix, and the values include that. These atoms have lost at least half of their shortest bonds to their own crystal, and are bonded to the other: 1 F of LaOF (from La to Y) and 1 F of LaOF (from La to Sr)."]}, "run_times": ["structure search with the learned potential PET-MAD and D3 (193 atoms): 305 s on 16 vCPUs (AMD EPYC).", "r²SCAN+rVV10 potentials and edges of a bulk crystal in our DFT code, 2 runs (6 to 28 atoms): 4 to 9 s each on 16 vCPUs (AMD EPYC).", "HSE06 band edges of a bulk crystal in our DFT code (28 atoms): 7 s on 60 vCPUs (AMD EPYC).", "HSE06 band edges of a bulk crystal in our DFT code (6 atoms): 8 s on 16 vCPUs (AMD EPYC).", "r²SCAN+rVV10 relaxation of a slab in our DFT code, 3 runs (81 to 193 atoms): 126 to 2,230 s each on 16 vCPUs (Intel Xeon).", "r²SCAN+rVV10 single point of a slab in our DFT code, 3 runs (81 to 193 atoms): 63 to 704 s each on 16 vCPUs (Intel Xeon)."]}